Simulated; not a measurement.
{"series": "Diffusion of Mg in place of Al, with one Al vacancy, along grain boundaries of Al3Sc (L12)", "what_changes": "the boundary", "about": "These values are gathered from the members' own records, and the series may have further members that aren't given here. A pair of members is compared in the methods that have both. The methods disagree on it if two put it in opposite orders, each by more than any stated margin, and it's otherwise too close to tell if one is within that margin. Signs are counted likewise. A percentage is null where the mean size is within the margin. Agreement between methods doesn't show that they're right.", "quantities": [{"quantity": "migration barrier in the easiest direction, in eV", "methods_and_checks": ["r²SCAN forms and saddles in the DFT code, from a learned potential's search, with the other methods as single points on those structures, scaled to their own lattices. They're at 0 K, with one defect in a small periodic cell. Each migration barrier counts from the lowest state in its own cell, so a boundary that binds the mover can have a higher one than the crystal and still carry more. A migration barrier leaves out the cost of forming the defect. Antisites weren't sought beside a guest, while one of the host's own defects stands for any small group that was found with that atom less or more. Too few measurements could be compared to pass or fail our migration barriers in conducting compounds. The mean error of r²SCAN was 1.56 eV for 3 loosely measured activation energies of guests in films of TiN (205% of their size, with all of ours too high). Such measurements disagree widely, and a film may have open gaps between its grains."], "members": [{"member": "Σ5 (210)[001] symmetric tilt boundary", "r²SCAN": 0.96, "PBEsol": 0.78, "RPBE": 0.78}, {"member": "Σ3 (112)[1-10] symmetric tilt boundary", "r²SCAN": 1.4, "PBEsol": 1.28, "RPBE": 1.19}, {"member": "Σ5 (310)[001] symmetric tilt boundary", "r²SCAN": 1.39, "PBEsol": 1.32, "RPBE": 1.19}], "agreement": {"margin": 0.05, "all methods": {"on_each_member's_sign": {"agree": 3, "disagree": 0}, "on_each_pair's_order": {"agree": 2, "disagree": 0, "too_close_to_tell": 1}}, "PBEsol against r²SCAN": {"on_each_member's_sign": {"agree": 3, "disagree": 0}, "on_each_pair's_order": {"agree": 2, "disagree": 0, "too_close_to_tell": 1}, "mean_difference": -0.123, "mean_absolute_difference_as_percent_of_the_mean_size": 9.9, "mean_absolute_difference_in_changes_between_members_as_percent_of_their_mean_size": 25.0}, "RPBE against r²SCAN": {"on_each_member's_sign": {"agree": 3, "disagree": 0}, "on_each_pair's_order": {"agree": 2, "disagree": 0, "too_close_to_tell": 1}, "mean_difference": -0.197, "mean_absolute_difference_as_percent_of_the_mean_size": 15.7, "mean_absolute_difference_in_changes_between_members_as_percent_of_their_mean_size": 6.8}}}, {"quantity": "segregation energy of the lowest state, in eV (negative where it's bound)", "methods_and_checks": ["r²SCAN forms and saddles in the DFT code, from a learned potential's search, with the other methods as single points on those structures, scaled to their own lattices. They're at 0 K, with one defect in a small periodic cell. Each migration barrier counts from the lowest state in its own cell, so a boundary that binds the mover can have a higher one than the crystal and still carry more. A migration barrier leaves out the cost of forming the defect. Antisites weren't sought beside a guest, while one of the host's own defects stands for any small group that was found with that atom less or more. Too few measurements could be compared to pass or fail our migration barriers in conducting compounds. The mean error of r²SCAN was 1.56 eV for 3 loosely measured activation energies of guests in films of TiN (205% of their size, with all of ours too high). Such measurements disagree widely, and a film may have open gaps between its grains. "], "members": [{"member": "Σ5 (210)[001] symmetric tilt boundary", "r²SCAN": -1.08, "PBEsol": -1.13, "RPBE": -0.97}, {"member": "Σ3 (112)[1-10] symmetric tilt boundary", "r²SCAN": -0.6, "PBEsol": -0.54, "RPBE": -0.42}, {"member": "Σ5 (310)[001] symmetric tilt boundary", "r²SCAN": -1.38, "PBEsol": -1.35, "RPBE": -1.18}], "agreement": {"margin": 0.05, "all methods": {"on_each_member's_sign": {"agree": 3, "disagree": 0}, "on_each_pair's_order": {"agree": 3, "disagree": 0}}, "PBEsol against r²SCAN": {"on_each_member's_sign": {"agree": 3, "disagree": 0}, "on_each_pair's_order": {"agree": 3, "disagree": 0}, "mean_difference": 0.0133, "mean_absolute_difference_as_percent_of_the_mean_size": 4.6, "mean_absolute_difference_in_changes_between_members_as_percent_of_their_mean_size": 14.1}, "RPBE against r²SCAN": {"on_each_member's_sign": {"agree": 3, "disagree": 0}, "on_each_pair's_order": {"agree": 3, "disagree": 0}, "mean_difference": 0.163, "mean_absolute_difference_as_percent_of_the_mean_size": 16.0, "mean_absolute_difference_in_changes_between_members_as_percent_of_their_mean_size": 11.5}}}, {"quantity": "migration barrier in the easiest direction less the perfect crystal's, in eV", "methods_and_checks": ["r²SCAN forms and saddles in the DFT code, from a learned potential's search, with the other methods as single points on those structures, scaled to their own lattices. They're at 0 K, with one defect in a small periodic cell. Each migration barrier counts from the lowest state in its own cell, so a boundary that binds the mover can have a higher one than the crystal and still carry more. A migration barrier leaves out the cost of forming the defect. Antisites weren't sought beside a guest, while one of the host's own defects stands for any small group that was found with that atom less or more. Too few measurements could be compared to pass or fail our migration barriers in conducting compounds. The mean error of r²SCAN was 1.56 eV for 3 loosely measured activation energies of guests in films of TiN (205% of their size, with all of ours too high). Such measurements disagree widely, and a film may have open gaps between its grains."], "members": [{"member": "Σ5 (210)[001] symmetric tilt boundary", "r²SCAN": -0.14, "PBEsol": -0.24, "RPBE": -0.17}, {"member": "Σ3 (112)[1-10] symmetric tilt boundary", "r²SCAN": 0.31, "PBEsol": 0.27, "RPBE": 0.24}, {"member": "Σ5 (310)[001] symmetric tilt boundary", "r²SCAN": 0.3, "PBEsol": 0.3, "RPBE": 0.24}], "agreement": {"margin": 0.05, "all methods": {"on_each_member's_sign": {"agree": 3, "disagree": 0}, "on_each_pair's_order": {"agree": 2, "disagree": 0, "too_close_to_tell": 1}}, "PBEsol against r²SCAN": {"on_each_member's_sign": {"agree": 3, "disagree": 0}, "on_each_pair's_order": {"agree": 2, "disagree": 0, "too_close_to_tell": 1}, "mean_difference": -0.0467, "mean_absolute_difference_as_percent_of_the_mean_size": 18.7, "mean_absolute_difference_in_changes_between_members_as_percent_of_their_mean_size": 22.2}, "RPBE against r²SCAN": {"on_each_member's_sign": {"agree": 3, "disagree": 0}, "on_each_pair's_order": {"agree": 2, "disagree": 0, "too_close_to_tell": 1}, "mean_difference": -0.0533, "mean_absolute_difference_as_percent_of_the_mean_size": 21.3, "mean_absolute_difference_in_changes_between_members_as_percent_of_their_mean_size": 8.9}}}, {"quantity": "activation energy of that mover's dilute flux in the easiest direction less the perfect crystal's, in eV (with the segregation energy counted)", "methods_and_checks": ["r²SCAN forms and saddles in the DFT code, from a learned potential's search, with the other methods as single points on those structures, scaled to their own lattices. They're at 0 K, with one defect in a small periodic cell. Each migration barrier counts from the lowest state in its own cell, so a boundary that binds the mover can have a higher one than the crystal and still carry more. A migration barrier leaves out the cost of forming the defect. Antisites weren't sought beside a guest, while one of the host's own defects stands for any small group that was found with that atom less or more. Too few measurements could be compared to pass or fail our migration barriers in conducting compounds. The mean error of r²SCAN was 1.56 eV for 3 loosely measured activation energies of guests in films of TiN (205% of their size, with all of ours too high). Such measurements disagree widely, and a film may have open gaps between its grains. "], "members": [{"member": "Σ5 (210)[001] symmetric tilt boundary", "r²SCAN": -1.22, "PBEsol": -1.37, "RPBE": -1.14}, {"member": "Σ3 (112)[1-10] symmetric tilt boundary", "r²SCAN": -0.29, "PBEsol": -0.27, "RPBE": -0.18}, {"member": "Σ5 (310)[001] symmetric tilt boundary", "r²SCAN": -1.09, "PBEsol": -1.05, "RPBE": -0.94}], "agreement": {"margin": 0.05, "all methods": {"on_each_member's_sign": {"agree": 3, "disagree": 0}, "on_each_pair's_order": {"agree": 3, "disagree": 0}}, "PBEsol against r²SCAN": {"on_each_member's_sign": {"agree": 3, "disagree": 0}, "on_each_pair's_order": {"agree": 3, "disagree": 0}, "mean_difference": -0.03, "mean_absolute_difference_as_percent_of_the_mean_size": 8.1, "mean_absolute_difference_in_changes_between_members_as_percent_of_their_mean_size": 20.4}, "RPBE against r²SCAN": {"on_each_member's_sign": {"agree": 3, "disagree": 0}, "on_each_pair's_order": {"agree": 3, "disagree": 0}, "mean_difference": 0.113, "mean_absolute_difference_as_percent_of_the_mean_size": 13.1, "mean_absolute_difference_in_changes_between_members_as_percent_of_their_mean_size": 7.5}}}]}